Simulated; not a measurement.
{"formula": "Sr2Ir12Si7", "space_group": "P-3", "property": "plasma frequency and Fermi velocity", "method": {"name": "r²SCAN", "program": "The DFT code and BoltzTraP2 26.3.1", "known_error": "In our tests on 28 metals, its plasma frequencies missed the measured ones by 13% in the median and were mostly too high, most of all in the magnets Fe and FeSn, at 1.7 and 2.6 times the measured."}, "notes": ["BoltzTraP2 interpolated the bands from 963 irreducible k-points. The sums over the Fermi surface are at 300 K, without spin–orbit coupling. The plasma frequency is Drude's, unscreened. All electrons are taken to have one mean free path λ, which isn't calculated. Correlations that make electrons heavier are left out."], "caution": "The crystal's structure or ground state is in some doubt; see the notes after the results.", "structure": {"cell": {"a": 9.754, "c": 3.907}, "sites": [["Sr", "2d", "1/3", "2/3", 0.2489], ["Ir", "6g", 0.0564, 0.4381, 0.7487], ["Ir", "6g", 0.1144, 0.2571, 0.2468], ["Si", "1a", 0, 0, 0], ["Si", "6g", 0.1111, 0.7095, 0.7491]], "relaxed_in": "r²SCAN", "starting_structure": "a guess, made by putting other elements into another crystal's structure, and relaxing or resizing it with learned potentials"}, "values": {"plasma_frequency_eV": 2.45, "rms_fermi_velocity_1e5_m_per_s": 3.1, "resistivity_times_mean_free_path_1e-16_ohm_m2": 26.8, "lowest_plasma_frequency_eV": 1.81, "highest_plasma_frequency_eV": 3.37, "resistivity_times_mean_free_path_along_best_axis_1e-16_ohm_m2": 14.4, "resistivity_times_mean_free_path_along_worst_axis_1e-16_ohm_m2": 47.3}, "ground_state": {"method": "r²SCAN", "program": "dft", "energy_above_hull_meV_per_atom": 0, "magnetic_order": "none"}, "notes_on_the_results": {"notes": ["The plasma frequency is 1.81 eV in the ab plane and 3.37 along c, with a root mean square of 2.45. On their own k-mesh, these sums have 0.37 states per eV and atom at the Fermi level.", "The resistivity times λ is 47.3 × 10⁻¹⁶ Ω m² in the ab plane and 14.4 along c, with a harmonic mean of 26.8.", "The remaining notes are on the crystal's structure and ground state.", "Learned potentials relaxed some other structures of this formula and put them higher, and DFT didn't calculate them, so one may still be lower."]}, "run_times": {"this_property": ["r²SCAN single point with band energies, 8 runs (21 atoms, 160 k-points): from 20 s (bands at 482 k-points) to 97 s (bands at 320 k-points) on 16 vCPUs, summing to 7.5 min.", "BoltzTraP2, band interpolation and Boltzmann transport, 4 runs (21 atoms, 7 bands): from 2 s (55 irreducible k-points) to 5 s (963 irreducible k-points) on 4 vCPUs (AMD EPYC), summing to 13 s.", "Together these used 2.0 vCPU-hours."]}}